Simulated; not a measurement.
{"material": "Pnma YF₃(010) on Imma Zn₂SnO₄(100) [spinel (110)]", "family": "junctions of semiconductors and insulators", "design": {"substrate": "Zn2SnO4", "film": "YF3", "fit": 1}, "method": "One abrupt interface between two stoichiometric slabs in vacuum, at 0 K, with the film strained to the substrate. Indices are on the axes of each space group's standard setting. Each crystal was relaxed beforehand in r²SCAN+rVV10 in VASP. The learned potential PET-MAD ranked its faces and endings, and with D3 chose the arrangement, and but for magnetic metals and some other magnets set the film's thinning and inner displacements and each slab's far face, which DFT holds as they are. r²SCAN+rVV10 in our DFT code (PAW, 480 eV, dipole correction) relaxed up to 6 Å on each side of the interface, and the same atoms of each slab alone, for up to three pairs of endings. The values are those of the pair with the highest work of separation less the cost of its two cuts, which is the potential's less what the bare slabs gain in DFT. Band edges are those of the unstrained bulk crystals in HSE06, plus any spin–orbit shift from r²SCAN in VASP, lined up by the atoms' potentials in each slab's middle, and followed to the interface along any field there.", "check_against_measurements": {"summary": "The valence offsets were compared with published measurements on 103 pairs, whatever face was measured, and the conduction offsets on 40, many of them derived from measured gaps. They were 0.91 and 0.93 eV off (root mean square). Half of the valence offsets were within 0.38 eV, but 19 missed by over 1 eV, and the worst by 3.9 eV. Sorted afterwards, those with a face that is said to be made neutral by a partly filled plane, or with a warning of a field, did no better than predicting no change, and those with a gap of over 6 eV were about 1.2 eV off. The work and the dipole are unchecked. About a fifth of the library was added after this comparison: most of its magnets, ordered alloys and semimetals, every crystal of over 24 atoms, and those with Pr, Nd or a noble gas.", "properties": {"valence offset": {"bar": "missed, with a mean error in a change of 0.92 eV, against a bar of 0.35 and 1.76 for predicting no change", "least_change_taken_as_resolved": "0.95 eV"}, "conduction offset": {"bar": "missed, with a mean error in a change of 0.70 eV, against a bar of 0.35 and 1.42 for predicting no change", "least_change_taken_as_resolved": "0.95 eV"}}}, "known_limit": "Our DFT code often warns that a k-mesh, which is shifted off Γ, lacks the crystal's symmetry. For 107 bulk crystals with that warning, the HSE06 gaps were within 0.1 eV of VASP's. Its effect on the slabs is untested.", "warnings": ["Zn₂SnO₄ is a small ordered cell, which stands for a crystal whose mixed atoms are usually disordered. Its gap and band edges may differ from a random one's by a few tenths of an eV.", "Nothing tests how far the two crystals would react in time, or whether this interface could be grown. Other faces, endings or oxygen contents can give very different values."], "caution": "Some of these results are doubtful; see the notes after them.", "substrate": {"formula": "Zn2SnO4", "space_group": "Imma", "lattice_lengths_A": [5.984, 6.236, 8.66], "face": "(100)", "cells_in_the_ending": 1, "outer_planes_before_relaxing": "ZnO₂, Zn₂Sn₂O₄ at 1.5 Å, Zn₂O₄ at 3.0 Å (the cut goes through a plane of Zn₂O₄, and leaves it partly filled, with ZnO₂)", "on_the_relaxed_bare_face": "each element's outermost atom lies at a depth of 0.0 Å for O, 0.2 Å for Zn and 1.3 Å for Sn", "hse06_gap_eV": 2.82, "r2scan_rvv10_gap_without_spin_orbit_coupling_eV": 1.53, "spin_orbit_coupling_included": true, "bare_ionisation_energy_eV": 7.38, "bare_electron_affinity_eV": 4.56}, "film": {"formula": "YF3", "space_group": "Pnma", "lattice_lengths_A": [6.37, 6.835, 4.34], "face": "(010)", "cells_in_the_ending": 1, "outer_planes_before_relaxing": "F₂, Y₂F₂ at 1.3 Å, F₂ at 2.6 Å", "on_the_relaxed_bare_face": "each element's outermost atom lies at a depth of 0.0 Å for F and 1.3 Å for Y", "note": "The lattice lengths are the unstrained crystal's, and the bare levels the strained film's.", "hse06_gap_eV": 10.31, "r2scan_rvv10_gap_without_spin_orbit_coupling_eV": 8.72, "spin_orbit_coupling_included": true, "bare_ionisation_energy_eV": 10.87, "bare_electron_affinity_eV": 0.56}, "fit": "2 cells of YF₃(010) on 1 of Zn₂SnO₄(100), with [100] along [010], in 54.0 Å² and 208 atoms; the film is strained by −0.2% and −2.1% in the plane and +1.1% along its normal", "values": {"valence_offset_eV": -3.22, "conduction_offset_eV": 4.28, "work_of_separation_J_per_m2": 0.83, "shortest_distance_across_A": 1.97, "interface_dipole_eV": 0.28, "alignment": "straddling (type I), with the lower conduction edge in Zn₂SnO₄ and the higher valence edge in Zn₂SnO₄"}, "standard_errors": {}, "definitions": {"valence_offset_eV": "The film's valence edge less the substrate's.", "conduction_offset_eV": "The film's conduction edge less the substrate's.", "work_of_separation_J_per_m2": "The energy to part the interface into two relaxed slabs, with the film still strained.", "shortest_distance_across_A": "The shortest distance between an atom of the substrate and one of the film.", "interface_dipole_eV": "How far joining raises the film's levels against the substrate's, from where a common vacuum level puts them."}, "search": ["the learned potential PET-MAD, with D3's dispersion, relaxed 30 placings of 2 pairs of endings, and has a work of separation of 0.84 J/m² for this one", "Zn₂SnO₄ ends, before relaxing and in one cell of its face, in ZnO₂, Zn₂Sn₂O₄ at 1.5 Å, Zn₂O₄ at 3.0 Å (the cut goes through a plane of Zn₂O₄, and leaves it partly filled, with ZnO₂)", "YF₃ ends, before relaxing and in one cell of its face, in F₂, Y₂F₂ at 1.3 Å, F₂ at 2.6 Å", "Zn₂SnO₄'s indices are on its ordered cell's axes, and its (100) is the (110) face of its parent spinel"], "other_endings": ["in the same DFT with Zn₂SnO₄ ending in ZnSnO₂, Zn₂O₄ at 1.5 Å, Zn₂Sn₂O₄ at 3.0 Å (the cut goes through a plane of Zn₂Sn₂O₄, and leaves it partly filled, with ZnSnO₂), which ranks 0.07 J/m² behind: valence offset −3.14 eV, conduction offset +4.36 eV, dipole +0.08 eV and work of separation 0.89 J/m², with a bare ionisation energy of 7.66 eV for Zn₂SnO₄ and F–Zn nearest across (its joined cell's furthest atom, of O, moved 0.62 Å)"], "bonding": "shortest distance across 1.97 Å (F–Zn, the film's atom first); contacts within 1.17 times their covalent radii and 0.7 Å of both atoms' shortest: F–Zn 3.7 per nm² at 1.97–2.06 Å, Y–O 3.7 per nm² at 2.54–2.58 Å", "structure": {"cell_A": [[6.236, 0.0, 0.0], [0.0, 8.66, 0.0], [0.0, 0.0, 60.48]], "symbols": "Zn O O Zn Zn Sn Sn O O O O O O Zn Zn O O Zn Zn Sn Sn O O O O O O Zn Zn O O Zn Zn Sn Sn O O O O O O Zn Zn O O Zn Zn Sn Sn O O O O O O Zn Zn O O Zn Zn Sn Sn O O O O O O Zn Zn O O Zn Zn Sn Sn O O O O O O Zn Zn O O Zn Zn Sn Sn O O O O O O Zn Zn O O Zn Zn Sn Sn O O O O O O Zn F F Y Y F F F F F F Y Y F F F F F F Y Y F F F F F F Y Y F F F F F F Y Y F F F F F F Y Y F F F F F F Y Y F F F F F F Y Y F F F F F F Y Y F F F F F F Y Y F F F F F F Y Y F F F F F F Y Y F F F F", "substrate_atoms": 112, "positions_from_the_learned_potential_A": [[4.68, 6.55, 7.96], [4.68, 8.45, 7.76], [1.56, 8.48, 7.8], [1.56, 5.75, 9.55], [4.68, 2.84, 9.63], [0.04, 0.07, 9.03], [3.08, 0.07, 9.03], [0.08, 2.07, 9.27], [6.12, 6.5, 9.18], [3.04, 2.07, 9.27], [3.23, 6.5, 9.18], [1.56, 8.6, 10.55], [4.68, 8.62, 10.51], [1.56, 2.14, 10.62], [4.68, 6.6, 10.78], [1.56, 4.32, 10.84], [4.68, 4.37, 10.84], [4.68, 1.17, 12.15], [1.56, 7.49, 12.18], [3.12, 4.32, 12.23], [6.23, 4.32, 12.23], [3.21, 6.37, 12.21], [3.02, 2.28, 12.21], [6.14, 6.37, 12.21], [0.1, 2.28, 12.21], [4.68, 4.34, 13.61], [1.56, 4.32, 13.61], [4.68, 6.49, 13.71], [1.56, 2.16, 13.71], [4.68, 8.65, 13.81], [1.56, 0.01, 13.81], [1.56, 5.55, 15.2], [4.68, 3.11, 15.2], [0.0, 0.0, 15.2], [3.12, 0.0, 15.2], [0.11, 2.04, 15.2], [6.13, 6.62, 15.2], [3.01, 2.04, 15.2], [3.22, 6.62, 15.2], [1.56, 0.01, 16.6], [4.68, 8.65, 16.6], [1.56, 2.16, 16.7], [4.68, 6.49, 16.7], [1.56, 4.32, 16.8], [4.68, 4.34, 16.8], [4.68, 1.22, 18.2], [1.56, 7.44, 18.2], [3.12, 4.33, 18.2], [0.0, 4.33, 18.2], [3.22, 6.37, 18.2], [3.01, 2.29, 18.2], [6.13, 6.37, 18.2], [0.11, 2.29, 18.2], [4.68, 4.34, 19.6], [1.56, 4.32, 19.6], [4.68, 6.49, 19.69], [1.56, 2.16, 19.69], [4.68, 8.65, 19.79], [1.56, 0.01, 19.79], [1.56, 5.55, 21.19], [4.68, 3.11, 21.19], [0.0, 0.0, 21.19], [3.12, 0.0, 21.19], [0.11, 2.04, 21.19], [6.13, 6.62, 21.19], [3.01, 2.04, 21.19], [3.22, 6.62, 21.19], [1.56, 0.01, 22.59], [4.68, 8.65, 22.59], [1.56, 2.16, 22.69], [4.68, 6.49, 22.69], [1.56, 4.32, 22.78], [4.68, 4.34, 22.78], [4.68, 1.22, 24.18], [1.56, 7.44, 24.18], [3.12, 4.33, 24.18], [0.0, 4.33, 24.18], [3.22, 6.37, 24.18], [3.01, 2.29, 24.18], [6.13, 6.37, 24.18], [0.11, 2.29, 24.18], [4.68, 4.34, 25.58], [1.56, 4.32, 25.58], [4.68, 6.49, 25.68], [1.56, 2.16, 25.68], [4.68, 8.65, 25.77], [1.56, 0.01, 25.77], [1.56, 5.52, 27.22], [4.68, 3.16, 27.2], [0.0, 8.65, 27.16], [3.12, 8.65, 27.16], [0.09, 2.03, 27.14], [6.12, 6.61, 27.18], [3.03, 2.04, 27.15], [3.22, 6.62, 27.18], [1.56, 8.65, 28.56], [4.68, 0.01, 28.56], [1.55, 2.33, 28.54], [4.68, 6.48, 28.77], [1.55, 4.36, 28.87], [4.68, 4.28, 28.86], [4.65, 1.52, 29.78], [1.6, 7.11, 29.76], [3.16, 4.32, 30.33], [6.2, 4.4, 30.35], [3.24, 6.32, 30.16], [2.93, 2.23, 30.08], [6.16, 6.38, 30.14], [0.12, 2.28, 30.05], [4.68, 3.82, 31.62], [1.58, 4.2, 31.67], [1.46, 2.13, 31.42], [4.9, 3.37, 52.72], [1.78, 4.37, 52.72], [6.23, 4.63, 51.44], [3.11, 3.12, 51.44], [4.04, 1.07, 51.48], [0.92, 2.35, 51.49], [1.83, 4.4, 50.11], [4.95, 3.35, 50.11], [6.0, 1.15, 49.27], [2.88, 2.26, 49.27], [1.61, 0.89, 47.97], [4.73, 2.53, 47.97], [3.79, 4.59, 47.96], [0.67, 3.16, 47.96], [2.87, 2.28, 46.67], [5.99, 1.14, 46.67], [4.95, 3.31, 45.8], [1.83, 4.45, 45.79], [6.21, 4.71, 44.51], [3.09, 3.06, 44.51], [4.03, 1.0, 44.51], [0.91, 2.43, 44.51], [1.83, 4.45, 43.22], [4.95, 3.31, 43.22], [5.99, 1.14, 42.34], [2.87, 2.28, 42.34], [1.61, 0.88, 41.05], [4.73, 2.53, 41.05], [3.79, 4.59, 41.05], [0.67, 3.16, 41.05], [2.87, 2.28, 39.76], [5.99, 1.14, 39.76], [4.95, 3.31, 38.89], [1.83, 4.45, 38.88], [6.23, 4.69, 37.56], [3.11, 3.07, 37.56], [4.03, 1.02, 37.6], [0.93, 2.43, 37.58], [1.83, 4.42, 36.25], [4.96, 3.33, 36.24], [6.01, 1.21, 35.38], [2.96, 2.27, 35.36], [1.68, 0.79, 34.32], [4.75, 2.63, 33.91], [3.71, 4.59, 34.1], [0.65, 3.23, 34.05], [2.84, 1.97, 32.82], [0.14, 1.18, 32.7], [4.9, 7.7, 52.72], [1.78, 0.04, 52.72], [6.23, 0.3, 51.44], [3.11, 7.45, 51.44], [4.04, 5.4, 51.48], [0.92, 6.68, 51.49], [1.83, 0.08, 50.11], [4.95, 7.68, 50.11], [6.0, 5.48, 49.27], [2.88, 6.59, 49.27], [1.61, 5.22, 47.97], [4.73, 6.86, 47.97], [3.79, 0.26, 47.96], [0.67, 7.49, 47.96], [2.87, 6.61, 46.67], [5.99, 5.47, 46.67], [4.95, 7.64, 45.8], [1.83, 0.12, 45.79], [6.21, 0.38, 44.51], [3.09, 7.39, 44.51], [4.03, 5.33, 44.51], [0.91, 6.76, 44.51], [1.83, 0.12, 43.22], [4.95, 7.64, 43.22], [5.99, 5.47, 42.34], [2.87, 6.61, 42.34], [1.61, 5.21, 41.05], [4.73, 6.86, 41.05], [3.79, 0.26, 41.05], [0.67, 7.49, 41.05], [2.87, 6.61, 39.76], [5.99, 5.47, 39.76], [4.95, 7.64, 38.89], [1.83, 0.12, 38.88], [6.18, 0.4, 37.61], [3.08, 7.35, 37.63], [4.04, 5.32, 37.58], [0.89, 6.76, 37.59], [1.85, 0.15, 36.39], [4.92, 7.66, 36.31], [5.99, 5.48, 35.4], [2.79, 6.64, 35.45], [1.54, 5.29, 33.95], [4.65, 6.82, 34.19], [3.97, 0.27, 34.06], [0.59, 7.57, 34.18], [2.82, 6.8, 32.92], [5.94, 5.74, 32.84]], "relaxed_positions_A": [[4.68, 6.55, 7.96], [4.68, 8.45, 7.76], [1.56, 8.48, 7.8], [1.56, 5.75, 9.55], [4.68, 2.84, 9.63], [0.04, 0.07, 9.03], [3.08, 0.07, 9.03], [0.08, 2.07, 9.27], [6.12, 6.5, 9.18], [3.04, 2.07, 9.27], [3.23, 6.5, 9.18], [1.56, 8.6, 10.55], [4.68, 8.62, 10.51], [1.56, 2.14, 10.62], [4.68, 6.6, 10.78], [1.56, 4.32, 10.84], [4.68, 4.37, 10.84], [4.68, 1.17, 12.15], [1.56, 7.49, 12.18], [3.12, 4.32, 12.23], [6.23, 4.32, 12.23], [3.21, 6.37, 12.21], [3.02, 2.28, 12.21], [6.14, 6.37, 12.21], [0.1, 2.28, 12.21], [4.68, 4.34, 13.61], [1.56, 4.32, 13.61], [4.68, 6.49, 13.71], [1.56, 2.16, 13.71], [4.68, 8.65, 13.81], [1.56, 0.01, 13.81], [1.56, 5.55, 15.2], [4.68, 3.11, 15.2], [0.0, 0.0, 15.2], [3.12, 0.0, 15.2], [0.11, 2.04, 15.2], [6.13, 6.62, 15.2], [3.01, 2.04, 15.2], [3.22, 6.62, 15.2], [1.56, 0.01, 16.6], [4.68, 8.65, 16.6], [1.56, 2.16, 16.7], [4.68, 6.49, 16.7], [1.56, 4.32, 16.8], [4.68, 4.34, 16.8], [4.68, 1.22, 18.2], [1.56, 7.44, 18.2], [3.12, 4.33, 18.2], [0.0, 4.33, 18.2], [3.22, 6.37, 18.2], [3.01, 2.29, 18.2], [6.13, 6.37, 18.2], [0.11, 2.29, 18.2], [4.68, 4.34, 19.6], [1.56, 4.32, 19.6], [4.68, 6.49, 19.69], [1.56, 2.16, 19.69], [4.68, 8.65, 19.79], [1.56, 0.01, 19.79], [1.56, 5.55, 21.19], [4.68, 3.11, 21.19], [0.0, 0.0, 21.19], [3.12, 0.0, 21.19], [0.11, 2.04, 21.19], [6.13, 6.62, 21.19], [3.01, 2.04, 21.19], [3.22, 6.62, 21.19], [1.56, 0.01, 22.59], [4.68, 8.65, 22.59], [1.56, 2.16, 22.69], [4.68, 6.49, 22.69], [1.56, 4.32, 22.78], [4.68, 4.34, 22.78], [4.68, 1.22, 24.18], [1.56, 7.44, 24.18], [3.12, 4.33, 24.18], [0.0, 4.33, 24.18], [3.22, 6.37, 24.18], [3.01, 2.29, 24.18], [6.13, 6.37, 24.18], [0.11, 2.29, 24.18], [4.68, 4.34, 25.58], [1.56, 4.32, 25.58], [4.68, 6.49, 25.68], [1.56, 2.16, 25.68], [4.68, 8.65, 25.77], [1.56, 0.01, 25.77], [1.56, 5.51, 27.22], [4.68, 3.17, 27.2], [0.0, 8.65, 27.16], [3.12, 8.65, 27.16], [0.09, 2.03, 27.15], [6.13, 6.61, 27.18], [3.03, 2.04, 27.15], [3.22, 6.62, 27.19], [1.56, 8.65, 28.55], [4.68, 0.01, 28.56], [1.55, 2.33, 28.54], [4.68, 6.48, 28.77], [1.56, 4.36, 28.87], [4.68, 4.28, 28.86], [4.65, 1.53, 29.77], [1.6, 7.1, 29.74], [3.16, 4.32, 30.33], [6.2, 4.4, 30.36], [3.24, 6.32, 30.16], [2.93, 2.23, 30.08], [6.16, 6.38, 30.14], [0.12, 2.28, 30.05], [4.68, 3.82, 31.63], [1.58, 4.2, 31.67], [1.46, 2.12, 31.41], [4.9, 3.37, 52.7], [1.78, 4.37, 52.71], [6.23, 4.63, 51.42], [3.11, 3.12, 51.42], [4.04, 1.07, 51.47], [0.92, 2.36, 51.47], [1.83, 4.41, 50.1], [4.95, 3.35, 50.1], [6.0, 1.16, 49.25], [2.88, 2.26, 49.25], [1.61, 0.89, 47.95], [4.72, 2.53, 47.95], [3.79, 4.59, 47.94], [0.67, 3.16, 47.94], [2.86, 2.28, 46.65], [5.98, 1.14, 46.65], [4.95, 3.31, 45.78], [1.83, 4.45, 45.77], [6.2, 4.71, 44.49], [3.09, 3.06, 44.49], [4.03, 1.0, 44.49], [0.91, 2.43, 44.49], [1.83, 4.45, 43.2], [4.95, 3.31, 43.2], [5.98, 1.14, 42.32], [2.86, 2.28, 42.32], [1.61, 0.88, 41.03], [4.72, 2.53, 41.03], [3.79, 4.59, 41.03], [0.67, 3.16, 41.03], [2.86, 2.28, 39.74], [5.98, 1.14, 39.74], [4.95, 3.31, 38.87], [1.83, 4.45, 38.86], [6.23, 4.68, 37.55], [3.11, 3.08, 37.54], [4.03, 1.02, 37.59], [0.93, 2.43, 37.57], [1.83, 4.42, 36.24], [4.96, 3.33, 36.23], [6.01, 1.22, 35.38], [2.95, 2.27, 35.36], [1.68, 0.79, 34.32], [4.75, 2.62, 33.91], [3.7, 4.59, 34.1], [0.64, 3.23, 34.06], [2.83, 1.96, 32.82], [0.15, 1.19, 32.7], [4.9, 7.7, 52.7], [1.78, 0.04, 52.71], [6.23, 0.3, 51.42], [3.11, 7.45, 51.42], [4.04, 5.4, 51.47], [0.92, 6.69, 51.47], [1.83, 0.08, 50.1], [4.95, 7.68, 50.1], [6.0, 5.49, 49.25], [2.88, 6.59, 49.25], [1.61, 5.22, 47.95], [4.72, 6.86, 47.95], [3.79, 0.26, 47.94], [0.67, 7.49, 47.94], [2.86, 6.61, 46.65], [5.98, 5.47, 46.65], [4.95, 7.64, 45.78], [1.83, 0.12, 45.77], [6.2, 0.38, 44.49], [3.09, 7.39, 44.49], [4.03, 5.33, 44.49], [0.91, 6.76, 44.49], [1.83, 0.12, 43.2], [4.95, 7.64, 43.2], [5.98, 5.47, 42.32], [2.86, 6.61, 42.32], [1.61, 5.21, 41.03], [4.72, 6.86, 41.03], [3.79, 0.26, 41.03], [0.67, 7.49, 41.03], [2.86, 6.61, 39.74], [5.98, 5.47, 39.74], [4.95, 7.64, 38.87], [1.83, 0.12, 38.86], [6.18, 0.39, 37.59], [3.08, 7.36, 37.62], [4.04, 5.32, 37.57], [0.9, 6.76, 37.58], [1.86, 0.15, 36.39], [4.92, 7.66, 36.31], [5.98, 5.49, 35.41], [2.79, 6.63, 35.45], [1.54, 5.29, 33.96], [4.65, 6.82, 34.19], [3.96, 0.27, 34.07], [0.59, 7.57, 34.2], [2.82, 6.8, 32.93], [5.95, 5.74, 32.85]], "largest_force_eV_per_A": 0.037}, "notes_on_the_results": {"warnings": ["Zn₂SnO₄'s bare levels, and so the dipole, are those of its partly filled plane, and may be far from a real surface's. So may the line-up, where the crystals hardly bond."]}, "run_times": ["structure search with the learned potential PET-MAD and D3 (208 atoms): 855 s on 16 vCPUs (AMD EPYC).", "r²SCAN+rVV10 potentials and edges of a bulk crystal in our DFT code, 2 runs (14 to 16 atoms): 5 to 10 s each on 16 vCPUs (AMD EPYC).", "HSE06 band edges of a bulk crystal in our DFT code, 2 runs (14 to 16 atoms): 9 to 15 s each on 16 vCPUs (AMD EPYC, Intel Xeon).", "r²SCAN+rVV10 relaxation of a slab in our DFT code, 5 runs (96 to 208 atoms): 82 to 494 s each on 16 vCPUs (AMD EPYC, Intel Xeon).", "r²SCAN+rVV10 single point of a slab in our DFT code, 2 runs (208 atoms): 150 to 285 s each on 60 vCPUs (AMD EPYC, Intel Xeon).", "r²SCAN+rVV10 single point of a slab in our DFT code, 3 runs (96 to 112 atoms): 60 to 117 s each on 16 vCPUs (AMD EPYC, Intel Xeon)."]}